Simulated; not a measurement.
{"material": "P2₁/m V₂O₅(001) on F-43m InSb(110)", "family": "junctions of semiconductors and insulators", "design": {"substrate": "InSb", "film": "V2O5", "fit": 1}, "method": "One abrupt interface between two stoichiometric slabs in vacuum, at 0 K, with the film strained to the substrate. Indices are on the axes of each space group's standard setting. Each crystal was relaxed beforehand in r²SCAN+rVV10 in VASP. The learned potential PET-MAD ranked its faces and endings, and with D3 chose the arrangement, and but for magnetic metals and some other magnets set the film's thinning and inner displacements and each slab's far face, which DFT holds as they are. r²SCAN+rVV10 in our DFT code (PAW, 480 eV, dipole correction) relaxed up to 6 Å on each side of the interface, and the same atoms of each slab alone, for up to three pairs of endings. The values are those of the pair with the highest work of separation less the cost of its two cuts, which is the potential's less what the bare slabs gain in DFT. Band edges are those of the unstrained bulk crystals in HSE06, plus any spin–orbit shift from r²SCAN in VASP, lined up by the atoms' potentials in each slab's middle, and followed to the interface along any field there.", "check_against_measurements": {"summary": "The valence offsets were compared with published measurements on 103 pairs, whatever face was measured, and the conduction offsets on 40, many of them derived from measured gaps. They were 0.91 and 0.93 eV off (root mean square). Half of the valence offsets were within 0.38 eV, but 19 missed by over 1 eV, and the worst by 3.9 eV. Sorted afterwards, those with a face that is said to be made neutral by a partly filled plane, or with a warning of a field, did no better than predicting no change, and those with a gap of over 6 eV were about 1.2 eV off. The work and the dipole are unchecked. About a fifth of the library was added after this comparison: most of its magnets, ordered alloys and semimetals, every crystal of over 24 atoms, and those with Pr, Nd or a noble gas.", "properties": {"valence offset": {"bar": "missed, with a mean error in a change of 0.92 eV, against a bar of 0.35 and 1.76 for predicting no change", "least_change_taken_as_resolved": "0.95 eV"}, "conduction offset": {"bar": "missed, with a mean error in a change of 0.70 eV, against a bar of 0.35 and 1.42 for predicting no change", "least_change_taken_as_resolved": "0.95 eV"}}}, "known_limit": "Our DFT code often warns that a k-mesh, which is shifted off Γ, lacks the crystal's symmetry. For 107 bulk crystals with that warning, the HSE06 gaps were within 0.1 eV of VASP's. Its effect on the slabs is untested.", "warnings": ["Nothing tests how far the two crystals would react in time, or whether this interface could be grown. Other faces, endings or oxygen contents can give very different values."], "caution": "Some of these results are doubtful; see the notes after them.", "substrate": {"formula": "InSb", "space_group": "F-43m", "lattice_lengths_A": [6.528, 6.528, 6.528], "face": "(110)", "cells_in_the_ending": 1, "outer_planes_before_relaxing": "InSb, InSb at 2.3 Å", "on_the_relaxed_bare_face": "each element's outermost atom lies at a depth of 0.0 Å for Sb and 0.8 Å for In", "hse06_gap_eV": 0.09, "r2scan_rvv10_gap_without_spin_orbit_coupling_eV": 0.09, "spin_orbit_coupling_included": true, "bare_ionisation_energy_eV": 4.59, "bare_electron_affinity_eV": 4.51}, "film": {"formula": "V2O5", "space_group": "P2_1/m", "lattice_lengths_A": [6.248, 3.549, 6.996], "face": "(001)", "cells_in_the_ending": 1, "outer_planes_before_relaxing": "O, VO at 1.5 Å, O₂ at 2.2 Å, V at 2.8 Å", "on_the_relaxed_bare_face": "each element's outermost atom lies at a depth of 0.0 Å for O and 1.5 Å for V", "note": "The lattice lengths are the unstrained crystal's, and the bare levels the strained film's.", "hse06_gap_eV": 2.83, "r2scan_rvv10_gap_without_spin_orbit_coupling_eV": 1.75, "spin_orbit_coupling_included": false, "bare_ionisation_energy_eV": 9.76, "bare_electron_affinity_eV": 6.93}, "fit": "4 cells of V₂O₅(001) on 3 of InSb(110), with [100] along [001], in 90.4 Å² and 228 atoms; the film is strained by +4.5% and −2.5% in the plane and +0.6% along its normal", "values": {"valence_offset_eV": -2.58, "conduction_offset_eV": 0.17, "work_of_separation_J_per_m2": 0.73, "shortest_distance_across_A": 2.07, "interface_dipole_eV": 2.59, "alignment": "straddling (type I), with the lower conduction edge in InSb and the higher valence edge in InSb"}, "standard_errors": {"valence_offset_eV": 0.2, "conduction_offset_eV": 0.2, "interface_dipole_eV": 0.2}, "definitions": {"valence_offset_eV": "The film's valence edge less the substrate's.", "conduction_offset_eV": "The film's conduction edge less the substrate's.", "work_of_separation_J_per_m2": "The energy to part the interface into two relaxed slabs, with the film still strained.", "shortest_distance_across_A": "The shortest distance between an atom of the substrate and one of the film.", "interface_dipole_eV": "How far joining raises the film's levels against the substrate's, from where a common vacuum level puts them.", "standard_errors": "Rough allowances for tied endings, a field in a slab, charge in r²SCAN's bands or a semimetal's gap on the k-mesh. They aren't statistical, and leave out the method's own error."}, "search": ["the learned potential PET-MAD, with D3's dispersion, relaxed 32 placings, and has a work of separation of 0.75 J/m² for this one", "InSb ends, before relaxing and in one cell of its face, in InSb, InSb at 2.3 Å", "V₂O₅ ends, before relaxing and in one cell of its face, in O, VO at 1.5 Å, O₂ at 2.2 Å, V at 2.8 Å"], "other_endings": [], "bonding": "shortest distance across 2.07 Å (O–Sb, the film's atom first); contacts within 1.17 times their covalent radii and 0.7 Å of both atoms' shortest: O–Sb 2.2 per nm² at 2.07 Å, O–In 4.4 per nm² at 2.17–2.30 Å", "structure": {"cell_A": [[0.0, 6.528, 0.0], [-13.847, 0.0, 0.0], [0.0, 0.0, 56.0]], "symbols": "In Sb In Sb In Sb In Sb In Sb In Sb In Sb In Sb In Sb In Sb In Sb In Sb In Sb In Sb In Sb In Sb In Sb In Sb In Sb In Sb In Sb In Sb In Sb In Sb In Sb In Sb In Sb In Sb In Sb In Sb O O V O O V O O V O O V O O O O V O O V O O V O O V O O O O V O O V O O V O O V O O O O V O O V O O V O O V O O O O V O O V O O V O O V O O O O V O O V O O V O O V O O O O V O O V O O V O O V O O O O V O O V O O V O O V O O O O V O O V O O V O O V O O O O V O O V O O V O O V O O O O V O O V O O V O O V O O O O V O O V O O V O O V O O", "substrate_atoms": 60, "positions_from_the_learned_potential_A": [[-6.93, 3.73, 7.34], [-9.23, 5.1, 6.53], [-9.22, 6.47, 9.03], [-6.92, 1.58, 9.12], [-6.92, 3.26, 11.4], [-9.23, 4.9, 11.4], [-9.23, 0.0, 13.7], [-6.92, 1.63, 13.7], [-6.92, 3.26, 16.01], [-9.23, 4.9, 16.01], [-9.23, 0.0, 18.32], [-6.92, 1.63, 18.32], [-6.92, 3.26, 20.63], [-9.23, 4.9, 20.63], [-9.23, 0.0, 22.93], [-6.92, 1.63, 22.93], [-6.92, 3.16, 25.38], [-9.19, 4.82, 25.14], [-9.45, 0.08, 27.31], [-6.9, 1.52, 27.77], [-2.31, 3.73, 7.34], [-4.62, 5.1, 6.53], [-4.61, 6.47, 9.03], [-2.3, 1.58, 9.12], [-2.31, 3.26, 11.4], [-4.62, 4.9, 11.4], [-4.62, 0.0, 13.7], [-2.31, 1.63, 13.7], [-2.31, 3.26, 16.01], [-4.62, 4.9, 16.01], [-4.62, 0.0, 18.32], [-2.31, 1.63, 18.32], [-2.31, 3.26, 20.63], [-4.62, 4.9, 20.63], [-4.62, 0.0, 22.93], [-2.31, 1.63, 22.93], [-2.34, 3.17, 25.38], [-4.63, 4.77, 25.11], [-4.64, 6.29, 27.43], [-2.38, 1.53, 27.77], [-11.54, 3.73, 7.34], [-13.85, 5.1, 6.53], [-13.84, 6.47, 9.03], [-11.53, 1.58, 9.12], [-11.54, 3.26, 11.4], [0.0, 4.9, 11.4], [0.0, 0.0, 13.7], [-11.54, 1.63, 13.7], [-11.54, 3.26, 16.01], [0.0, 4.9, 16.01], [0.0, 0.0, 18.32], [-11.54, 1.63, 18.32], [-11.54, 3.26, 20.63], [0.0, 4.9, 20.63], [0.0, 0.0, 22.93], [-11.54, 1.63, 22.93], [-11.55, 3.23, 25.27], [-0.06, 4.82, 25.14], [-13.68, 0.09, 27.31], [-11.56, 1.84, 27.72], [-8.11, 0.93, 49.47], [-8.11, 3.16, 48.11], [-8.11, 1.35, 47.98], [-6.38, 1.2, 47.31], [-8.11, 5.76, 47.34], [-8.11, 4.26, 46.74], [-6.38, 3.91, 46.26], [-8.11, 1.89, 45.71], [-6.38, 1.53, 45.24], [-6.38, 0.03, 44.69], [-8.11, 4.59, 44.66], [-6.38, 4.43, 44.0], [-6.37, 2.64, 43.85], [-8.11, 0.76, 42.43], [-6.38, 4.9, 42.51], [-8.11, 3.03, 41.09], [-8.11, 1.22, 40.92], [-6.37, 1.1, 40.27], [-8.11, 5.65, 40.24], [-8.11, 4.13, 39.69], [-6.37, 3.77, 39.2], [-8.11, 1.86, 38.7], [-6.38, 1.5, 38.2], [-6.38, 6.5, 37.66], [-8.11, 4.53, 37.63], [-6.38, 4.41, 36.98], [-6.37, 2.6, 36.81], [-8.11, 0.72, 35.39], [-6.38, 4.86, 35.46], [-8.05, 2.93, 33.99], [-8.09, 1.09, 33.88], [-6.35, 0.99, 33.16], [-8.05, 5.58, 33.23], [-8.08, 4.06, 32.68], [-6.37, 3.66, 32.06], [-8.11, 1.75, 31.58], [-6.38, 1.39, 31.17], [-6.38, 6.4, 30.51], [-8.12, 4.45, 30.61], [-6.38, 4.45, 29.97], [-6.51, 2.45, 29.59], [-6.21, 4.79, 28.39], [-11.57, 0.93, 49.47], [-11.57, 3.16, 48.11], [-11.57, 1.35, 47.98], [-9.84, 1.2, 47.31], [-11.57, 5.76, 47.34], [-11.57, 4.26, 46.74], [-9.84, 3.91, 46.26], [-11.57, 1.89, 45.71], [-9.84, 1.53, 45.24], [-9.84, 0.03, 44.69], [-11.57, 4.59, 44.66], [-9.84, 4.43, 44.0], [-9.84, 2.64, 43.85], [-11.57, 0.76, 42.43], [-9.84, 4.9, 42.51], [-11.57, 3.03, 41.09], [-11.57, 1.22, 40.92], [-9.84, 1.1, 40.27], [-11.57, 5.65, 40.24], [-11.57, 4.13, 39.69], [-9.84, 3.77, 39.2], [-11.57, 1.86, 38.7], [-9.84, 1.5, 38.2], [-9.84, 6.5, 37.66], [-11.57, 4.53, 37.63], [-9.84, 4.41, 36.98], [-9.84, 2.6, 36.81], [-11.57, 0.72, 35.39], [-9.84, 4.86, 35.46], [-11.57, 2.96, 34.04], [-11.57, 1.13, 33.9], [-9.83, 1.02, 33.22], [-11.57, 5.61, 33.25], [-11.57, 4.09, 32.71], [-9.82, 3.76, 32.19], [-11.57, 1.81, 31.63], [-9.84, 1.39, 31.25], [-9.87, 6.45, 30.58], [-11.57, 4.44, 30.66], [-9.83, 4.3, 30.05], [-9.83, 2.55, 29.81], [-9.79, 4.83, 28.49], [-1.19, 0.93, 49.47], [-1.18, 3.16, 48.11], [-1.19, 1.35, 47.98], [-13.3, 1.2, 47.31], [-1.18, 5.76, 47.34], [-1.19, 4.26, 46.74], [-13.3, 3.91, 46.26], [-1.19, 1.89, 45.71], [-13.3, 1.53, 45.24], [-13.3, 0.03, 44.69], [-1.19, 4.59, 44.66], [-13.3, 4.43, 44.0], [-13.3, 2.64, 43.85], [-1.18, 0.76, 42.43], [-13.3, 4.9, 42.51], [-1.18, 3.03, 41.09], [-1.18, 1.22, 40.92], [-13.3, 1.1, 40.27], [-1.18, 5.65, 40.24], [-1.18, 4.13, 39.69], [-13.3, 3.77, 39.2], [-1.18, 1.86, 38.7], [-13.3, 1.5, 38.2], [-13.3, 6.5, 37.66], [-1.18, 4.53, 37.63], [-13.3, 4.41, 36.98], [-13.3, 2.6, 36.81], [-1.18, 0.72, 35.39], [-13.3, 4.86, 35.46], [-1.23, 2.93, 34.0], [-1.2, 1.09, 33.88], [-13.31, 1.02, 33.22], [-1.24, 5.58, 33.23], [-1.21, 4.06, 32.68], [-13.31, 3.76, 32.19], [-1.18, 1.75, 31.58], [-13.29, 1.39, 31.25], [-13.27, 6.45, 30.58], [-1.17, 4.45, 30.61], [-13.3, 4.3, 30.05], [-13.3, 2.56, 29.81], [-13.34, 4.83, 28.5], [-4.65, 0.93, 49.47], [-4.65, 3.16, 48.11], [-4.65, 1.35, 47.98], [-2.92, 1.2, 47.31], [-4.65, 5.76, 47.34], [-4.65, 4.26, 46.74], [-2.92, 3.91, 46.26], [-4.65, 1.89, 45.71], [-2.92, 1.53, 45.24], [-2.92, 0.03, 44.69], [-4.65, 4.59, 44.66], [-2.92, 4.43, 44.0], [-2.91, 2.64, 43.85], [-4.64, 0.76, 42.43], [-2.91, 4.9, 42.51], [-4.64, 3.03, 41.09], [-4.64, 1.22, 40.92], [-2.91, 1.1, 40.27], [-4.64, 5.65, 40.24], [-4.64, 4.13, 39.69], [-2.91, 3.77, 39.2], [-4.64, 1.86, 38.7], [-2.91, 1.5, 38.2], [-2.91, 6.5, 37.66], [-4.65, 4.53, 37.63], [-2.91, 4.41, 36.98], [-2.91, 2.6, 36.81], [-4.64, 0.72, 35.39], [-2.91, 4.86, 35.46], [-4.64, 2.9, 33.94], [-4.64, 1.03, 33.87], [-2.94, 1.0, 33.16], [-4.64, 5.54, 33.19], [-4.65, 4.01, 32.63], [-2.92, 3.66, 32.06], [-4.65, 1.76, 31.43], [-2.9, 1.39, 31.17], [-2.91, 6.4, 30.51], [-4.65, 4.38, 30.55], [-2.91, 4.45, 29.98], [-2.78, 2.46, 29.6], [-3.08, 4.79, 28.39]], "relaxed_positions_A": [[-6.93, 3.73, 7.34], [-9.23, 5.1, 6.53], [-9.22, 6.47, 9.03], [-6.92, 1.58, 9.12], [-6.92, 3.26, 11.4], [-9.23, 4.9, 11.4], [-9.23, 0.0, 13.7], [-6.92, 1.63, 13.7], [-6.92, 3.26, 16.01], [-9.23, 4.9, 16.01], [-9.23, 0.0, 18.32], [-6.92, 1.63, 18.32], [-6.92, 3.26, 20.63], [-9.23, 4.9, 20.63], [-9.23, 0.0, 22.93], [-6.92, 1.63, 22.93], [-6.92, 3.19, 25.38], [-9.19, 4.85, 25.17], [-9.46, 0.11, 27.33], [-6.89, 1.52, 27.78], [-2.31, 3.73, 7.34], [-4.62, 5.1, 6.53], [-4.61, 6.47, 9.03], [-2.3, 1.58, 9.12], [-2.31, 3.26, 11.4], [-4.62, 4.9, 11.4], [-4.62, 0.0, 13.7], [-2.31, 1.63, 13.7], [-2.31, 3.26, 16.01], [-4.62, 4.9, 16.01], [-4.62, 0.0, 18.32], [-2.31, 1.63, 18.32], [-2.31, 3.26, 20.63], [-4.62, 4.9, 20.63], [-4.62, 0.0, 22.93], [-2.31, 1.63, 22.93], [-2.33, 3.19, 25.38], [-4.62, 4.81, 25.13], [-4.63, 6.26, 27.51], [-2.38, 1.52, 27.78], [-11.54, 3.73, 7.34], [-13.85, 5.1, 6.53], [-13.84, 6.47, 9.03], [-11.53, 1.58, 9.12], [-11.54, 3.26, 11.4], [0.0, 4.9, 11.4], [0.0, 0.0, 13.7], [-11.54, 1.63, 13.7], [-11.54, 3.26, 16.01], [0.0, 4.9, 16.01], [0.0, 0.0, 18.32], [-11.54, 1.63, 18.32], [-11.54, 3.26, 20.63], [0.0, 4.9, 20.63], [0.0, 0.0, 22.93], [-11.54, 1.63, 22.93], [-11.55, 3.23, 25.27], [-0.06, 4.85, 25.17], [-13.65, 0.11, 27.33], [-11.56, 1.88, 27.71], [-8.11, 0.88, 49.48], [-8.1, 3.11, 48.12], [-8.1, 1.3, 47.99], [-6.37, 1.15, 47.32], [-8.1, 5.7, 47.35], [-8.11, 4.21, 46.75], [-6.37, 3.86, 46.27], [-8.11, 1.84, 45.72], [-6.38, 1.48, 45.25], [-6.37, -0.02, 44.7], [-8.1, 4.54, 44.67], [-6.37, 4.38, 44.01], [-6.37, 2.58, 43.86], [-8.1, 0.71, 42.44], [-6.37, 4.85, 42.52], [-8.1, 2.98, 41.1], [-8.1, 1.17, 40.93], [-6.37, 1.05, 40.28], [-8.1, 5.6, 40.25], [-8.1, 4.08, 39.7], [-6.37, 3.72, 39.21], [-8.1, 1.8, 38.71], [-6.37, 1.44, 38.21], [-6.37, 6.45, 37.67], [-8.1, 4.48, 37.64], [-6.37, 4.36, 36.98], [-6.37, 2.55, 36.82], [-8.1, 0.67, 35.4], [-6.37, 4.81, 35.47], [-8.04, 2.89, 33.97], [-8.08, 0.98, 33.88], [-6.34, 0.97, 33.16], [-8.03, 5.55, 33.25], [-8.07, 4.01, 32.68], [-6.36, 3.63, 32.02], [-8.09, 1.74, 31.58], [-6.38, 1.38, 31.19], [-6.34, 6.4, 30.5], [-8.09, 4.46, 30.59], [-6.37, 4.43, 29.96], [-6.49, 2.47, 29.57], [-6.2, 4.8, 28.36], [-11.57, 0.88, 49.48], [-11.57, 3.11, 48.12], [-11.57, 1.3, 47.99], [-9.84, 1.15, 47.32], [-11.57, 5.7, 47.35], [-11.57, 4.21, 46.75], [-9.84, 3.86, 46.27], [-11.57, 1.84, 45.72], [-9.84, 1.48, 45.25], [-9.84, -0.02, 44.7], [-11.57, 4.54, 44.67], [-9.84, 4.38, 44.01], [-9.83, 2.58, 43.86], [-11.56, 0.71, 42.44], [-9.83, 4.85, 42.52], [-11.56, 2.98, 41.1], [-11.56, 1.17, 40.93], [-9.83, 1.05, 40.28], [-11.56, 5.6, 40.25], [-11.56, 4.08, 39.7], [-9.83, 3.72, 39.21], [-11.56, 1.8, 38.71], [-9.83, 1.44, 38.21], [-9.83, 6.45, 37.67], [-11.56, 4.48, 37.64], [-9.83, 4.36, 36.98], [-9.83, 2.55, 36.82], [-11.56, 0.67, 35.4], [-9.83, 4.81, 35.47], [-11.56, 2.92, 34.01], [-11.56, 1.01, 33.89], [-9.82, 1.01, 33.23], [-11.56, 5.58, 33.26], [-11.56, 4.04, 32.71], [-9.81, 3.76, 32.17], [-11.56, 1.81, 31.61], [-9.84, 1.39, 31.24], [-9.86, 6.45, 30.55], [-11.56, 4.41, 30.66], [-9.82, 4.31, 30.05], [-9.79, 2.57, 29.83], [-9.82, 4.83, 28.48], [-1.18, 0.88, 49.48], [-1.18, 3.11, 48.12], [-1.18, 1.3, 47.99], [-13.3, 1.15, 47.32], [-1.18, 5.7, 47.35], [-1.18, 4.21, 46.75], [-13.3, 3.86, 46.27], [-1.18, 1.84, 45.72], [-13.3, 1.48, 45.25], [-13.3, -0.02, 44.7], [-1.18, 4.54, 44.67], [-13.3, 4.38, 44.01], [-13.29, 2.58, 43.86], [-1.18, 0.71, 42.44], [-13.3, 4.85, 42.52], [-1.18, 2.98, 41.1], [-1.18, 1.17, 40.93], [-13.29, 1.05, 40.28], [-1.18, 5.6, 40.25], [-1.18, 4.08, 39.7], [-13.29, 3.72, 39.21], [-1.18, 1.8, 38.71], [-13.3, 1.44, 38.21], [-13.29, 6.45, 37.67], [-1.18, 4.48, 37.64], [-13.3, 4.36, 36.98], [-13.29, 2.55, 36.82], [-1.18, 0.67, 35.4], [-13.3, 4.81, 35.47], [-1.24, 2.89, 33.97], [-1.2, 0.98, 33.88], [-13.31, 1.01, 33.23], [-1.24, 5.55, 33.25], [-1.2, 4.01, 32.68], [-13.32, 3.75, 32.17], [-1.18, 1.75, 31.58], [-13.29, 1.39, 31.24], [-13.27, 6.45, 30.55], [-1.18, 4.46, 30.59], [-13.3, 4.31, 30.05], [-13.33, 2.57, 29.83], [-13.3, 4.83, 28.48], [-4.64, 0.88, 49.48], [-4.64, 3.11, 48.12], [-4.64, 1.3, 47.99], [-2.91, 1.15, 47.32], [-4.64, 5.7, 47.35], [-4.64, 4.21, 46.75], [-2.91, 3.86, 46.27], [-4.64, 1.84, 45.72], [-2.92, 1.48, 45.25], [-2.91, -0.02, 44.7], [-4.64, 4.54, 44.67], [-2.91, 4.38, 44.01], [-2.91, 2.58, 43.86], [-4.64, 0.71, 42.44], [-2.91, 4.85, 42.52], [-4.64, 2.98, 41.1], [-4.64, 1.17, 40.93], [-2.91, 1.05, 40.28], [-4.64, 5.6, 40.25], [-4.64, 4.08, 39.7], [-2.91, 3.72, 39.21], [-4.64, 1.8, 38.71], [-2.91, 1.44, 38.21], [-2.91, 6.45, 37.67], [-4.64, 4.48, 37.64], [-2.91, 4.36, 36.98], [-2.91, 2.55, 36.82], [-4.64, 0.67, 35.4], [-2.91, 4.81, 35.47], [-4.64, 2.85, 33.91], [-4.64, 0.91, 33.87], [-2.94, 0.97, 33.16], [-4.64, 5.49, 33.2], [-4.64, 3.95, 32.63], [-2.92, 3.63, 32.02], [-4.64, 1.78, 31.42], [-2.9, 1.38, 31.19], [-2.94, 6.4, 30.5], [-4.64, 4.36, 30.51], [-2.91, 4.43, 29.96], [-2.78, 2.47, 29.57], [-3.08, 4.8, 28.36]], "largest_force_eV_per_A": 0.052}, "notes_on_the_results": {"warnings": ["r²SCAN inverts InSb's bands, at least with spin–orbit coupling, so its shifts are those of its p and s levels at Γ, which were told apart once beforehand. Its edges are less sure for that.", "In r²SCAN's narrower gaps the two crystals' bands overlap, so charge that passes between them may make the offsets too small."]}, "run_times": ["structure search with the learned potential PET-MAD and D3 (228 atoms): 422 s on 16 vCPUs (Intel Xeon).", "r²SCAN+rVV10 potentials and edges of a bulk crystal in our DFT code, 2 runs (2 to 14 atoms): 5 to 6 s each on 16 vCPUs (AMD EPYC).", "HSE06 band edges of a bulk crystal in our DFT code, 2 runs (2 to 14 atoms): 6 to 11 s each on 16 vCPUs (AMD EPYC).", "r²SCAN+rVV10 relaxation of a slab in our DFT code, 3 runs (60 to 228 atoms): 77 to 2,145 s each on 16 vCPUs (AMD EPYC, Intel Xeon).", "r²SCAN+rVV10 single point of a slab in our DFT code, 3 runs (60 to 228 atoms): 52 to 484 s each on 16 vCPUs (AMD EPYC)."]}